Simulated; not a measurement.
{"material": "P6₃mc GaN(11-20) on F-43m GaP(100)", "family": "junctions of semiconductors and insulators", "design": {"substrate": "GaP", "film": "GaN", "fit": 1}, "method": "One abrupt interface between two stoichiometric slabs in vacuum, at 0 K, with the film strained to the substrate. Indices are on the axes of each space group's standard setting. Each crystal was relaxed beforehand in r²SCAN+rVV10 in VASP. The learned potential PET-MAD ranked its faces and endings, and with D3 chose the arrangement, and but for magnetic metals and some other magnets set the film's thinning and inner displacements and each slab's far face, which DFT holds as they are. r²SCAN+rVV10 in our DFT code (PAW, 480 eV, dipole correction) relaxed up to 6 Å on each side of the interface, and the same atoms of each slab alone, for up to three pairs of endings. The values are those of the pair with the highest work of separation less the cost of its two cuts, which is the potential's less what the bare slabs gain in DFT. Band edges are those of the unstrained bulk crystals in HSE06, plus any spin–orbit shift from r²SCAN in VASP, lined up by the atoms' potentials in each slab's middle, and followed to the interface along any field there.", "check_against_measurements": {"summary": "The valence offsets were compared with published measurements on 103 pairs, whatever face was measured, and the conduction offsets on 40, many of them derived from measured gaps. They were 0.91 and 0.93 eV off (root mean square). Half of the valence offsets were within 0.38 eV, but 19 missed by over 1 eV, and the worst by 3.9 eV. Sorted afterwards, those with a face that is said to be made neutral by a partly filled plane, or with a warning of a field, did no better than predicting no change, and those with a gap of over 6 eV were about 1.2 eV off. The work and the dipole are unchecked. About a fifth of the library was added after this comparison: most of its magnets, ordered alloys and semimetals, every crystal of over 24 atoms, and those with Pr, Nd or a noble gas.", "properties": {"valence offset": {"bar": "missed, with a mean error in a change of 0.92 eV, against a bar of 0.35 and 1.76 for predicting no change", "least_change_taken_as_resolved": "0.95 eV"}, "conduction offset": {"bar": "missed, with a mean error in a change of 0.70 eV, against a bar of 0.35 and 1.42 for predicting no change", "least_change_taken_as_resolved": "0.95 eV"}}}, "known_limit": "Our DFT code often warns that a k-mesh, which is shifted off Γ, lacks the crystal's symmetry. For 107 bulk crystals with that warning, the HSE06 gaps were within 0.1 eV of VASP's. Its effect on the slabs is untested.", "warnings": ["Nothing tests how far the two crystals would react in time, or whether this interface could be grown. Other faces, endings or oxygen contents can give very different values."], "caution": "Some of these results are doubtful; see the notes after them.", "substrate": {"formula": "GaP", "space_group": "F-43m", "lattice_lengths_A": [5.434, 5.434, 5.434], "face": "(100)", "cells_in_the_ending": 2, "outer_planes_before_relaxing": "Ga, P₂ at 1.4 Å, Ga₂ at 2.7 Å", "on_the_relaxed_bare_face": "each element's outermost atom lies at a depth of 0.0 Å for Ga and 0.2 Å for P", "hse06_gap_eV": 2.21, "r2scan_rvv10_gap_without_spin_orbit_coupling_eV": 1.79, "spin_orbit_coupling_included": true, "bare_ionisation_energy_eV": 5.29, "bare_electron_affinity_eV": 3.08}, "film": {"formula": "GaN", "space_group": "P6_3mc", "lattice_lengths_A": [3.182, 3.182, 5.183], "face": "(11-20)", "cells_in_the_ending": 1, "outer_planes_before_relaxing": "Ga₂N₂, Ga₂N₂ at 1.6 Å", "on_the_relaxed_bare_face": "each element's outermost atom lies at a depth of 0.0 Å for N and 0.2 Å for Ga", "note": "The lattice lengths are the unstrained crystal's, and the bare levels the strained film's.", "hse06_gap_eV": 3.2, "r2scan_rvv10_gap_without_spin_orbit_coupling_eV": 2.32, "spin_orbit_coupling_included": true, "bare_ionisation_energy_eV": 6.67, "bare_electron_affinity_eV": 3.47}, "fit": "1 cell of GaN(11-20) on 2 of GaP(100), with [1-100] along [001], in 29.5 Å² and 76 atoms; the film is strained by +4.9% and −1.4% in the plane and −0.5% along its normal", "values": {"valence_offset_eV": -0.88, "conduction_offset_eV": 0.11, "work_of_separation_J_per_m2": 1.76, "shortest_distance_across_A": 1.93, "interface_dipole_eV": 0.5, "alignment": "between types I and II, as the two conduction edges are nearly level"}, "standard_errors": {}, "definitions": {"valence_offset_eV": "The film's valence edge less the substrate's.", "conduction_offset_eV": "The film's conduction edge less the substrate's.", "work_of_separation_J_per_m2": "The energy to part the interface into two relaxed slabs, with the film still strained.", "shortest_distance_across_A": "The shortest distance between an atom of the substrate and one of the film.", "interface_dipole_eV": "How far joining raises the film's levels against the substrate's, from where a common vacuum level puts them."}, "search": ["the learned potential PET-MAD, with D3's dispersion, relaxed 32 placings of 2 pairs of endings, and has a work of separation of 1.74 J/m² for this one", "GaP(100) is made neutral by a partly filled outer plane, and ends, before relaxing and in 2 cells of its face, in Ga, P₂ at 1.4 Å, Ga₂ at 2.7 Å", "GaN ends, before relaxing and in one cell of its face, in Ga₂N₂, Ga₂N₂ at 1.6 Å"], "other_endings": ["in the same DFT with GaP ending in P, Ga₂ at 1.4 Å, P₂ at 2.7 Å, which ranks 0.45 J/m² behind: valence offset −1.57 eV, conduction offset −0.58 eV, dipole −1.60 eV and work of separation 1.67 J/m², with a bare ionisation energy of 6.70 eV for GaP and N–P nearest across (its joined cell's furthest atom, of Ga, moved 0.55 Å; less sure, for states deep in a bare slab's gap)"], "bonding": "shortest distance across 1.93 Å (N–Ga, the film's atom first); contacts within 1.17 times their covalent radii and 0.7 Å of both atoms' shortest: N–Ga 3.4 per nm² at 1.93 Å, Ga–P 6.8 per nm² at 2.39–2.54 Å", "structure": {"cell_A": [[3.843, 3.843, 0.0], [-3.843, 3.843, 0.0], [0.0, 0.0, 50.4]], "symbols": "Ga P P Ga Ga P P Ga Ga P P Ga Ga P P Ga Ga P P Ga Ga P P Ga Ga P P Ga Ga Ga N N Ga Ga N N Ga Ga N N Ga Ga N N Ga Ga N N Ga Ga N N Ga Ga N N Ga Ga N N Ga Ga N N Ga Ga N N Ga Ga N N Ga Ga N N", "substrate_atoms": 28, "positions_from_the_learned_potential_A": [[1.92, 1.92, 7.16], [-1.92, 3.59, 7.29], [1.92, 4.1, 7.29], [-3.84, 3.84, 8.73], [0.0, 3.84, 8.73], [-0.0, 5.76, 10.12], [0.01, 1.92, 10.12], [-1.92, 5.76, 11.47], [-1.92, 1.92, 11.47], [-1.92, 3.84, 12.83], [1.92, 3.84, 12.83], [-0.0, 0.0, 14.19], [0.0, 3.84, 14.19], [0.0, 5.76, 15.54], [0.0, 1.92, 15.54], [-1.92, 5.76, 16.9], [-1.92, 1.92, 16.9], [-1.92, 3.84, 18.26], [1.92, 3.84, 18.26], [0.0, 0.04, 19.62], [-0.0, 3.81, 19.61], [0.01, 5.77, 20.9], [-0.02, 1.93, 21.03], [-1.83, 5.75, 22.3], [1.81, 5.69, 22.36], [-1.96, 3.86, 23.64], [2.1, 3.81, 23.74], [0.04, 3.14, 24.45], [-0.96, 6.07, 43.03], [-0.04, 3.15, 43.03], [1.73, 3.65, 43.24], [-1.47, 4.3, 43.24], [-2.65, 4.17, 41.73], [1.86, 4.84, 41.73], [-0.21, 1.77, 41.7], [0.42, 6.25, 41.7], [-0.73, 6.11, 40.08], [-0.08, 2.92, 40.08], [1.71, 3.7, 40.11], [-1.51, 4.32, 40.11], [-2.64, 4.19, 38.52], [1.84, 4.83, 38.52], [-0.22, 1.77, 38.52], [0.42, 6.25, 38.52], [-0.72, 6.11, 36.94], [-0.08, 2.91, 36.94], [1.71, 3.69, 36.94], [-1.5, 4.33, 36.94], [-2.64, 4.19, 35.36], [1.84, 4.83, 35.36], [-0.22, 1.77, 35.36], [0.42, 6.25, 35.36], [-0.72, 6.11, 33.78], [-0.08, 2.91, 33.77], [1.71, 3.69, 33.77], [-1.5, 4.33, 33.77], [-2.64, 4.19, 32.19], [1.84, 4.83, 32.19], [-0.22, 1.77, 32.19], [0.42, 6.25, 32.19], [-0.72, 6.11, 30.62], [-0.08, 2.92, 30.62], [1.71, 3.69, 30.61], [-1.5, 4.32, 30.61], [-2.65, 4.18, 29.03], [1.85, 4.85, 29.05], [-0.2, 1.78, 29.03], [0.41, 6.24, 29.06], [-0.71, 6.08, 27.45], [-0.05, 2.96, 27.5], [1.75, 3.7, 27.46], [-1.52, 4.32, 27.42], [-2.76, 4.12, 25.88], [1.88, 4.97, 25.99], [-0.15, 1.85, 25.86], [0.46, 6.19, 25.99]], "relaxed_positions_A": [[1.92, 1.92, 7.16], [-1.92, 3.59, 7.29], [1.92, 4.1, 7.29], [-3.84, 3.84, 8.73], [0.0, 3.84, 8.73], [-0.0, 5.76, 10.12], [0.01, 1.92, 10.12], [-1.92, 5.76, 11.47], [-1.92, 1.92, 11.47], [-1.92, 3.84, 12.83], [1.92, 3.84, 12.83], [0.0, 0.0, 14.19], [0.0, 3.84, 14.19], [0.0, 5.76, 15.54], [0.0, 1.92, 15.54], [-1.92, 5.76, 16.9], [-1.92, 1.92, 16.9], [-1.92, 3.84, 18.26], [1.92, 3.84, 18.26], [0.0, 0.05, 19.62], [-0.0, 3.81, 19.62], [0.01, 5.77, 20.9], [-0.02, 1.93, 21.04], [-1.84, 5.75, 22.3], [1.8, 5.69, 22.37], [-1.95, 3.87, 23.64], [2.09, 3.81, 23.75], [0.03, 3.14, 24.46], [-0.96, 6.07, 43.05], [-0.04, 3.14, 43.05], [1.73, 3.65, 43.26], [-1.46, 4.3, 43.26], [-2.65, 4.17, 41.75], [1.86, 4.84, 41.75], [-0.21, 1.76, 41.72], [0.42, 6.24, 41.71], [-0.73, 6.11, 40.1], [-0.08, 2.91, 40.1], [1.71, 3.7, 40.12], [-1.51, 4.32, 40.12], [-2.64, 4.19, 38.54], [1.84, 4.83, 38.54], [-0.21, 1.77, 38.54], [0.42, 6.24, 38.54], [-0.72, 6.11, 36.96], [-0.08, 2.9, 36.96], [1.71, 3.69, 36.96], [-1.5, 4.32, 36.96], [-2.64, 4.19, 35.37], [1.84, 4.83, 35.37], [-0.21, 1.77, 35.37], [0.42, 6.24, 35.37], [-0.72, 6.11, 33.79], [-0.08, 2.9, 33.79], [1.71, 3.69, 33.79], [-1.5, 4.32, 33.79], [-2.64, 4.19, 32.21], [1.84, 4.83, 32.21], [-0.21, 1.77, 32.21], [0.42, 6.24, 32.21], [-0.72, 6.11, 30.63], [-0.08, 2.91, 30.63], [1.71, 3.69, 30.63], [-1.51, 4.32, 30.62], [-2.64, 4.17, 29.03], [1.85, 4.84, 29.06], [-0.2, 1.78, 29.04], [0.41, 6.23, 29.08], [-0.71, 6.07, 27.45], [-0.05, 2.96, 27.51], [1.76, 3.7, 27.47], [-1.52, 4.31, 27.43], [-2.76, 4.11, 25.88], [1.89, 4.96, 26.0], [-0.14, 1.84, 25.88], [0.47, 6.17, 26.0]], "largest_force_eV_per_A": 0.026}, "notes_on_the_results": {"warnings": ["GaP's bare levels, and so the dipole, are those of its partly filled plane, and may be far from a real surface's. So may the line-up, where the crystals hardly bond."]}, "run_times": ["structure search with the learned potential PET-MAD and D3 (76 atoms): 185 s on 16 vCPUs (AMD EPYC).", "r²SCAN+rVV10 potentials and edges of a bulk crystal in our DFT code, 2 runs (2 to 4 atoms): 3 to 6 s each on 16 vCPUs (AMD EPYC, Intel Xeon).", "HSE06 band edges of a bulk crystal in our DFT code, 2 runs (2 to 4 atoms): 8 to 9 s each on 16 vCPUs (Intel Xeon).", "r²SCAN+rVV10 relaxation of a slab in our DFT code, 5 runs (28 to 76 atoms): 25 to 134 s each on 16 vCPUs (AMD EPYC).", "r²SCAN+rVV10 single point of a slab in our DFT code, 5 runs (28 to 76 atoms): 9 to 37 s each on 16 vCPUs (AMD EPYC)."]}